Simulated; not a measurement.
{"property": "cleavage", "host": "BaF2", "host_structure": "fluorite-type", "plane": "(1 0 0)", "series": ["The cleavage of fluorite-type BaF2", "The cleavage of fluorite-type crystals on (1 0 0)"], "definition": "The work of separation is the energy to part the crystal at a cut, per unit area, and so is the sum of the two new faces' energies. The rigid one moves the two sides apart with no atom relaxed, and the traction is its slope with the opening. The cut is the one with the lowest relaxed work that was found in the plane's own cell, and the lowest work also counts any wider cell that was searched. Griffith's toughness is the stress intensity at which a sharp mode-I crack on this plane releases the lowest work, by anisotropic elasticity in plane strain. It is given as a range over the directions of the crack's front. It leaves out lattice trapping and plastic flow, so a ductile metal's real toughness is far higher. The z axis is the plane's normal, so a slab's upper face is (1 0 0).", "method": "r²SCAN in VASP 6.6.1 (a patched build), on 15 atoms that are 15.5 Å thick, in a cell of 4.38 × 4.38 Å, with about 12.5 Å of vacuum once they're apart. The learned potential PET-MAD ranked 2 cuts of the plane's own cell, and searched the lowest for other forms, in 36 relaxations from shakes and bursts of heat. It searched 3 doubled cells and the 2×2 one likewise, for reconstructions and stepped cuts, in 3875 more. r²SCAN then relaxed the starts that are listed, and every value and structure here is DFT's. No atom was added or removed, and a reconstruction of a longer period would be missed. Proposed forms in which a layer peels off were left out, since in a metastable crystal they begin another phase. So were clean faces on which the search's heat or hard shakes had put an atom on another element's site, or sunk one metal below another, which takes diffusion. The slab's middle, with 5 of its atoms, was held as in the crystal. The rest was relaxed on 16 k-points, and the energy is on 32 k-points, with Gaussian smearing of 0.07 eV and, where its faces differ, a dipole correction. A relaxation had that only if the slab has a gap and its two vacuum levels differ by over 1 eV. The closed cell has the same points in the plane, and its cut was opened by lengthening its third vector, with fewer points along that as it opens. All values are from plane waves to 600 eV and the PAW datasets Ba_sv_GW and F_GW_new. Stresses were corrected for the basis's Pulay stress. Moments, parallel on each face, were tried on the atoms that lose bonds, in the rigid cut and in any low slab with a gap under 0.6 eV. A magnetic state is given if it's over 4 meV lower, so where moments are just setting in, a traction can be too high by a few per cent of the peak. PBEsol and r²SCAN+rVV10 repeated the key energies, and the traction at r²SCAN's peak, as single points on its structures, strained to their own lattices, but for r²SCAN+rVV10, which is on r²SCAN's. HSE06 repeated the relaxed work on the unstrained structures and 16 k-points, with r²SCAN's change to the finer mesh added. The other functionals had the starting moments of r²SCAN's magnetic states, and tried no others. Bader's charges are from critic2. Neighbours are listed out to 3.27 Å, or to 1.22 times the nearest one's distance if that is more, and gaps are those on the k-mesh. There is no spin–orbit coupling, zero-point motion or temperature.", "known_errors": "On the cases calculated so far, the main method missed its check against published measurements, most of them taken from abstracts or at second hand: Griffith's toughness was off by 31% (0.18 MPa√m) at the median of 37 measured planes of brittle crystals, and too low in 25, and the order was right in 92% of the pairs whose measurements differ by over 30%. The plane of lowest toughness was one that is seen to cleave most readily in 36 of 47 crystals. In a sample of planes, a finer k-mesh or a thicker slab moved the work by under 1%, but by 3% where a face reconstructs deeply. Single points in a second code, our DFT code, on the same structures gave most works within 2%, and all within about 4%. With dispersion a slab still attracts its images: twice the vacuum raised such functionals' works by up to 0.013 J/m², which is 3% of a layered crystal's. A harder search of the wider cells was then added wherever a wider form competes, except in metallic elements, but such a plane may have a still lower one. The traction is that of the cut of the lowest rigid work, and on the learned potential another cut's peak is over 10% lower in 4% of planes.", "rigid_work_of_separation_J_per_m2": {"r2SCAN": 2.04, "PBEsol": 1.895, "r2SCAN+rVV10": 2.26}, "relaxed_work_of_separation_J_per_m2": {"r2SCAN": 1.474, "PBEsol": 1.367, "r2SCAN+rVV10": 1.671, "HSE06": 1.321}, "relaxed_work_of_separation_in_a_wider_cell_J_per_m2": {"r2SCAN": 1.373, "PBEsol": 1.216, "r2SCAN+rVV10": 1.613, "HSE06": 1.162}, "agreement_on_the_lowest_work": "The methods span 0.451 J/m², or 34% of their mean size.", "peak_traction_GPa": {"r2SCAN": 12.3, "PBEsol": 12.0, "r2SCAN+rVV10": 13.1}, "agreement_on_the_traction": "The methods span 1.1 GPa, or 9% of their mean size.", "opening_at_the_peak_r2SCAN_ang": 0.71, "Griffith_toughness_r2SCAN_MPa_sqrt_m": [0.32, 0.32], "stiffness_along_the_normal_r2SCAN_GPa": 94, "cut": {"bonds_broken_in_the_cell": "4 Ba–F of 2.68 Å, 6 F–F of 3.10 Å", "outermost_atoms": "1 F on both faces", "shape": "it shares one atomic plane's atoms between the sides", "bonds_broken_per_nm2": 52.1, "rigid_work_per_broken_bond_r2SCAN_eV": 0.24}, "perfect_crystal_r2SCAN": {"space_group": "Fm-3m (225)", "conventional_cell_to_which_the_indices_refer": {"a_ang": 6.194}, "gap_eV": 7.41, "atoms": [{"element": "F", "neighbours_ang": "4 Ba at 2.682, 6 F at 3.097", "bader_charge_e": -0.86}, {"element": "Ba", "neighbours_ang": "8 F at 2.682", "bader_charge_e": 1.71}]}, "rigid_opening_r2SCAN": {"columns": ["opening_ang", "energy_J_per_m2", "traction_GPa", "gap_eV"], "rows": ["0 | 0.0 | 0.0 | 7.41", "0.15 | 0.041 | 5.19 | 7.17", "0.3 | 0.147 | 8.81 | 6.86", "0.45 | 0.298 | 11.0 | 6.55", "0.6 | 0.473 | 12.1 | 6.24", "0.71 | 0.607 | 12.3 | 6.04", "0.8 | 0.718 | 12.2 | 5.89", "1.05 | 1.01 | 11.0 | 5.55", "1.4 | 1.349 | 8.35 | 5.25", "1.9 | 1.672 | 4.83 | 5.05", "2.6 | 1.896 | 1.98 | 4.97", "3.6 | 2.002 | 0.53 | 4.97", "apart | 2.037 | – | 4.97"]}, "starts_on_the_coarser_mesh_r2SCAN": [{"start": "the rigid cut", "work_J_per_m2": 1.53}, {"start": "the potential's lowest", "work_J_per_m2": 1.47, "ended": "as the one given"}, {"start": "a shake of the best", "work_J_per_m2": 1.47}, {"start": "the potential's lowest", "cells": 4, "cut": "another, which is stepped", "work_J_per_m2": 1.47}, {"start": "the potential's lowest", "cells": 4, "work_J_per_m2": 1.47}, {"start": "a shake of the best", "cells": 4, "cut": "another, which is stepped", "work_J_per_m2": 1.47}, {"start": "the potential's lowest", "cells": 2, "cut": "another, which is stepped", "work_J_per_m2": 1.37, "ended": "as the one given"}, {"start": "a shake of the best", "cells": 2, "cut": "another, which is stepped", "work_J_per_m2": 1.37}], "relaxed_slab_r2SCAN": {"slab_gap_eV": 6.36, "ionisation_energy_of_the_highest_filled_level_which_may_be_a_surface_state_eV": 7.63, "outermost_atoms_of_either_face": [{"element": "F", "depth_ang": 0.0, "moved_outwards_ang": -0.55, "moved_sideways_ang": 0.96, "neighbours_ang": "2 Ba at 2.551, 1 F at 2.820", "bader_charge_e": -0.86}, {"element": "Ba", "depth_ang": 1.0, "moved_outwards_ang": 0.0, "moved_sideways_ang": 0.11, "neighbours_ang": "2 F at 2.551, 1 F at 2.578, 1 F at 2.657, 2 F at 2.746", "bader_charge_e": 1.71}, {"element": "F", "depth_ang": 2.43, "moved_outwards_ang": 0.11, "moved_sideways_ang": 0.06, "neighbours_ang": "1 Ba at 2.578, 1 Ba at 2.657, 2 Ba at 2.747, 2 F at 3.054, 2 F at 3.157, 1 F at 3.212", "bader_charge_e": -0.85}], "structure": {"cell_ang": [[4.38, 0.0, 0.0], [0.0, 4.38, 0.0], [0.0, 0.0, 28.0]], "atoms_ang": ["F -1.236 -0.001 6.803", "F -6.586 -0.001 9.451", "Ba 2.295 2.189 7.798", "F 0.057 2.189 9.232", "F -4.382 2.189 12.444", "Ba 4.381 4.379 10.890", "F 2.189 4.379 12.444", "F -2.192 4.379 15.541", "Ba 6.569 6.569 13.993", "F 4.379 6.569 15.541", "F -0.060 6.569 18.753", "Ba 8.756 8.759 17.095", "F 6.583 8.759 18.534", "F 1.233 8.759 21.183", "Ba 10.843 10.949 20.187"]}}, "slab_in_the_wider_cell_r2SCAN": {"cell": "4.38 × 8.76 Å", "sort": "a stepped cut, which shares the atoms otherwise between the sides", "slab_gap_eV": 5.81, "ionisation_energy_of_the_highest_filled_level_which_may_be_a_surface_state_eV": 7.75, "outermost_atoms_of_either_face": [{"element": "F", "depth_ang": 0.0, "neighbours_ang": "2 Ba at 2.496, 1 F at 2.857", "bader_charge_e": -0.86}, {"element": "Ba", "depth_ang": 1.2, "neighbours_ang": "2 F at 2.496, 2 F at 2.653, 2 F at 2.748", "bader_charge_e": 1.72}], "structure": {"cell_ang": [[0.0, 4.38, 0.0], [-8.76, 0.0, 0.0], [0.0, 0.0, 28.0]], "atoms_ang": ["F 2.189 -4.381 7.946", "F -6.564 -0.001 5.089", "F 4.288 -2.191 7.909", "F 0.089 -2.191 7.907", "Ba 2.190 -2.191 6.286", "Ba 8.825 -4.381 9.343", "F 2.189 -4.381 10.908", "F -4.384 -2.191 10.937", "F 6.569 -4.381 10.787", "F 0.002 -2.191 10.936", "Ba 4.313 -4.381 9.344", "Ba 10.949 -6.571 12.444", "F 4.379 -6.571 13.993", "F -2.191 -4.381 13.993", "F 8.759 -6.571 13.993", "F 2.189 -4.381 13.993", "Ba 6.569 -6.571 12.444", "Ba 13.139 -8.761 15.541", "F 6.572 -8.761 17.048", "F -0.001 -6.571 17.078", "F 10.947 -8.761 17.050", "F 4.380 -6.571 17.198", "Ba 8.759 -8.761 15.541", "Ba 15.396 -10.951 18.642", "F 8.752 -10.951 22.897", "F -0.001 -6.571 20.040", "F 10.859 -8.761 20.078", "F 6.660 -8.761 20.077", "Ba 10.884 -10.951 18.642", "Ba 17.519 -13.141 21.699"]}}, "run_times": ["r²SCAN relaxation of the crystal, in VASP (3 atoms): 126 s on 16 vCPUs (AMD EPYC).", "a search of cuts and their faces on the learned potential PET-MAD (15 atoms): 67 s on 16 vCPUs (Intel Xeon).", "r²SCAN relaxation of a slab, in VASP, 4 runs (15 to 30 atoms): 541 to 1,008 s each on 16 vCPUs (AMD EPYC).", "r²SCAN relaxation of a slab, from a shake, in VASP, 2 runs (15 to 30 atoms): 449 to 1,393 s each on 16 vCPUs (AMD EPYC, Intel Xeon).", "r²SCAN single point of the closed cell, in VASP, 2 runs (15 atoms): 61 to 115 s each on 16 vCPUs (AMD EPYC, Intel Xeon).", "r²SCAN single point of a slab, in VASP, 7 runs (15 to 30 atoms): 183 to 1,008 s each on 16 vCPUs (AMD EPYC, Intel Xeon).", "r²SCAN single point of a partly opened cut, in VASP, 11 runs (15 atoms): 142 to 235 s each on 16 vCPUs (AMD EPYC, Intel Xeon).", "PBEsol relaxation of the crystal, in VASP (3 atoms): 22 s on 16 vCPUs (Intel Xeon).", "PBEsol single point of the closed cell, in VASP (15 atoms): 83 s on 16 vCPUs (AMD EPYC).", "PBEsol single point of a slab, in VASP, 4 runs (15 to 30 atoms): 158 to 512 s each on 16 vCPUs (AMD EPYC).", "PBEsol single point of a partly opened cut, in VASP (15 atoms): 152 s on 16 vCPUs (AMD EPYC).", "r²SCAN+rVV10 single point of the closed cell, in VASP (15 atoms): 151 s on 16 vCPUs (AMD EPYC).", "r²SCAN+rVV10 single point of a slab, in VASP, 4 runs (15 to 30 atoms): 214 to 801 s each on 16 vCPUs (AMD EPYC, Intel Xeon).", "r²SCAN+rVV10 single point of a partly opened cut, in VASP (15 atoms): 237 s on 16 vCPUs (AMD EPYC).", "HSE06 single point of the closed cell, in VASP (15 atoms): 1,479 s on 32 vCPUs (AMD EPYC).", "HSE06 single point of a slab, in VASP, 3 runs (15 to 30 atoms): 1,616 to 3,180 s each on 32 vCPUs (AMD EPYC).", "a search of faces in a wider cell on the learned potential PET-MAD, 8 runs (30 to 60 atoms): 483 to 4,574 s each on 16 vCPUs (AMD EPYC, Intel Xeon).", "r²SCAN relaxation of a slab, in VASP, 3 runs (60 atoms): 2,404 to 3,624 s each on 32 vCPUs (AMD EPYC, Intel Xeon).", "r²SCAN relaxation of a slab, from a shake, in VASP (60 atoms): 5,703 s on 32 vCPUs (Intel Xeon).", "r²SCAN phonons and stiffness of the unstrained crystal, in VASP (24 atoms): 482 s on 32 vCPUs (AMD EPYC)."]}